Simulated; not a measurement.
{"series": "Selective deposition: each precursor on a layer of butanal on bare C54-TiSi₂(001)", "what_changes": "the precursor", "about": "These values are gathered from the members' own records, and the series may have further members that aren't given here. A pair of members is compared in the methods that have both. The methods disagree on it if two put it in opposite orders, each by more than any stated margin, and it's otherwise too close to tell if one is within that margin. Signs are counted likewise. A percentage is null where the mean size is within the margin. Agreement between methods doesn't show that they're right.", "quantities": [{"quantity": "the whole precursor's adsorption energy on the full layer, in eV", "methods_and_checks": ["Plane-wave PAW DFT on slabs in the DFT code. Learned potentials proposed the structures, r²SCAN+rVV10 converged them, and any other method is a single point on those. Energies have no zero-point terms. Each member has the fastest of its searched reactions, by transition-state theory at 250 °C and 10 Pa, so the sort can change along the series. A product can fall back until its by-product leaves, or until a further step uses it up, which is assumed to take a second. An H atom that splits off an arriving molecule on a metal is assumed not to return. The layer is one packing in a small periodic cell, on an ideal slab, and a missing molecule repeats in every cell. A real layer has a range of gaps, and boundaries and dirt, and can spread aside to make room. A co-reactant can also change it, as by hydrolysing a silane's remaining ligands. So these numbers don't say whether a real film grows. No barrier in a layer has been checked against a measurement. Forty cases on layers were searched again, from another seed and with twice the effort. In r²SCAN+rVV10, 76 bound states moved by 0.06 eV on average (5% of the binding), and three were lower by 0.2 to 0.9 eV. 126 reactions' tops moved by 0.15 eV (13% of their mean distance from the gas's level): 12 were lower by 0.2 to 1.3 eV, and 14 higher by 0.2 to 1.0. So the fastest rate at 250 °C moved over a hundredfold on 17 of 75 faces. Both searches share their potentials and their rules for sites, and can miss the same path. These are calculated steps on ideal slabs, and no forecast of whether or where a film grows, even where the methods agree. A rule that we built on such steps called 22 of 50 published cases of selective deposition rightly (44%), where always saying “no selectivity” gets 25."], "members": [{"member": "Hf(NMe₂)₄ [tetrakis(dimethylamido)hafnium]", "r²SCAN+rVV10": -0.99, "rev-vdW-DF2": -0.88, "optB88-vdW": -1.3}, {"member": "HfCl₄ [hafnium tetrachloride]", "r²SCAN+rVV10": -1.66, "rev-vdW-DF2": -1.44, "optB88-vdW": -1.7}, {"member": "MoO₂Cl₂ [dichlorodioxomolybdenum]", "r²SCAN+rVV10": -2.07, "rev-vdW-DF2": -1.82, "optB88-vdW": -1.98}, {"member": "Ru(tmm)(CO)₃ [tricarbonyl(trimethylenemethane)ruthenium]", "r²SCAN+rVV10": -0.66, "rev-vdW-DF2": -0.58, "optB88-vdW": -0.9}]}, {"quantity": "the energy of the fastest reaction's top on the full layer, from the reactants, in eV", "methods_and_checks": ["Plane-wave PAW DFT on slabs in the DFT code. Learned potentials proposed the structures, r²SCAN+rVV10 converged them, and any other method is a single point on those. Energies have no zero-point terms. Each member has the fastest of its searched reactions, by transition-state theory at 250 °C and 10 Pa, so the sort can change along the series. A product can fall back until its by-product leaves, or until a further step uses it up, which is assumed to take a second. An H atom that splits off an arriving molecule on a metal is assumed not to return. The layer is one packing in a small periodic cell, on an ideal slab, and a missing molecule repeats in every cell. A real layer has a range of gaps, and boundaries and dirt, and can spread aside to make room. A co-reactant can also change it, as by hydrolysing a silane's remaining ligands. So these numbers don't say whether a real film grows. No barrier in a layer has been checked against a measurement. Forty cases on layers were searched again, from another seed and with twice the effort. In r²SCAN+rVV10, 76 bound states moved by 0.06 eV on average (5% of the binding), and three were lower by 0.2 to 0.9 eV. 126 reactions' tops moved by 0.15 eV (13% of their mean distance from the gas's level): 12 were lower by 0.2 to 1.3 eV, and 14 higher by 0.2 to 1.0. So the fastest rate at 250 °C moved over a hundredfold on 17 of 75 faces. Both searches share their potentials and their rules for sites, and can miss the same path. These are calculated steps on ideal slabs, and no forecast of whether or where a film grows, even where the methods agree. A rule that we built on such steps called 22 of 50 published cases of selective deposition rightly (44%), where always saying “no selectivity” gets 25."], "members": [{"member": "Hf(NMe₂)₄ [tetrakis(dimethylamido)hafnium]", "note": "Hf(NMe₂)₄ → C₈H₂₃HfN₄* + H*, by C–H scission. Its product has a HfC₈H₂₃N₄ with no bond to the face or the layer. Whether that would stay wasn't calculated. Somewhere on its path inhibitors have moved across the face, with no barrier calculated for that.", "r²SCAN+rVV10": 0.08, "rev-vdW-DF2": 0.16, "optB88-vdW": -0.25}, {"member": "HfCl₄ [hafnium tetrachloride]", "note": "The products of scission of its Hf–Cl bond didn't keep their bonds as DFT relaxed them. The products of an attack at the O that anchors the inhibitor, with a ligand going to the face's Si didn't keep their bonds as DFT relaxed them."}, {"member": "MoO₂Cl₂ [dichlorodioxomolybdenum]", "note": "MoO₂Cl₂ → MoOCl₂* + O*. It's taken to have no barrier, which DFT didn't test. Somewhere on its path inhibitors have moved across the face, with no barrier calculated for that. Somewhere on its path other bonds changed too, or an inhibitor was pushed up."}, {"member": "Ru(tmm)(CO)₃ [tricarbonyl(trimethylenemethane)ruthenium]", "note": "[C₄H₇O]* + Ru(tmm)(CO)₃ → [C₄H₇O]Ru(tmm)(CO)₂* + CO, where the inhibitor's group is in square brackets. Its top is a constrained structure, and no saddle.", "r²SCAN+rVV10": 1.67, "rev-vdW-DF2": 1.79, "optB88-vdW": 1.56}]}, {"quantity": "the whole precursor's adsorption energy on the layer with one molecule missing, in eV", "methods_and_checks": ["Plane-wave PAW DFT on slabs in the DFT code. Learned potentials proposed the structures, r²SCAN+rVV10 converged them, and any other method is a single point on those. Energies have no zero-point terms. Each member has the fastest of its searched reactions, by transition-state theory at 250 °C and 10 Pa, so the sort can change along the series. A product can fall back until its by-product leaves, or until a further step uses it up, which is assumed to take a second. An H atom that splits off an arriving molecule on a metal is assumed not to return. The layer is one packing in a small periodic cell, on an ideal slab, and a missing molecule repeats in every cell. A real layer has a range of gaps, and boundaries and dirt, and can spread aside to make room. A co-reactant can also change it, as by hydrolysing a silane's remaining ligands. So these numbers don't say whether a real film grows. No barrier in a layer has been checked against a measurement. Forty cases on layers were searched again, from another seed and with twice the effort. In r²SCAN+rVV10, 76 bound states moved by 0.06 eV on average (5% of the binding), and three were lower by 0.2 to 0.9 eV. 126 reactions' tops moved by 0.15 eV (13% of their mean distance from the gas's level): 12 were lower by 0.2 to 1.3 eV, and 14 higher by 0.2 to 1.0. So the fastest rate at 250 °C moved over a hundredfold on 17 of 75 faces. Both searches share their potentials and their rules for sites, and can miss the same path. These are calculated steps on ideal slabs, and no forecast of whether or where a film grows, even where the methods agree. A rule that we built on such steps called 22 of 50 published cases of selective deposition rightly (44%), where always saying “no selectivity” gets 25."], "members": [{"member": "Hf(NMe₂)₄ [tetrakis(dimethylamido)hafnium]", "r²SCAN+rVV10": -1.02, "rev-vdW-DF2": -0.9, "optB88-vdW": -1.3}, {"member": "HfCl₄ [hafnium tetrachloride]", "r²SCAN+rVV10": -1.68, "rev-vdW-DF2": -1.57, "optB88-vdW": -1.72}, {"member": "MoO₂Cl₂ [dichlorodioxomolybdenum]", "r²SCAN+rVV10": -3.37, "rev-vdW-DF2": -2.98, "optB88-vdW": -3.14}, {"member": "Ru(tmm)(CO)₃ [tricarbonyl(trimethylenemethane)ruthenium]", "r²SCAN+rVV10": -0.68, "rev-vdW-DF2": -0.59, "optB88-vdW": -0.88}]}, {"quantity": "the energy of the fastest reaction's top on the layer with one molecule missing, from the reactants, in eV", "methods_and_checks": ["Plane-wave PAW DFT on slabs in the DFT code. Learned potentials proposed the structures, r²SCAN+rVV10 converged them, and any other method is a single point on those. Energies have no zero-point terms. Each member has the fastest of its searched reactions, by transition-state theory at 250 °C and 10 Pa, so the sort can change along the series. A product can fall back until its by-product leaves, or until a further step uses it up, which is assumed to take a second. An H atom that splits off an arriving molecule on a metal is assumed not to return. The layer is one packing in a small periodic cell, on an ideal slab, and a missing molecule repeats in every cell. A real layer has a range of gaps, and boundaries and dirt, and can spread aside to make room. A co-reactant can also change it, as by hydrolysing a silane's remaining ligands. So these numbers don't say whether a real film grows. No barrier in a layer has been checked against a measurement. Forty cases on layers were searched again, from another seed and with twice the effort. In r²SCAN+rVV10, 76 bound states moved by 0.06 eV on average (5% of the binding), and three were lower by 0.2 to 0.9 eV. 126 reactions' tops moved by 0.15 eV (13% of their mean distance from the gas's level): 12 were lower by 0.2 to 1.3 eV, and 14 higher by 0.2 to 1.0. So the fastest rate at 250 °C moved over a hundredfold on 17 of 75 faces. Both searches share their potentials and their rules for sites, and can miss the same path. These are calculated steps on ideal slabs, and no forecast of whether or where a film grows, even where the methods agree. A rule that we built on such steps called 22 of 50 published cases of selective deposition rightly (44%), where always saying “no selectivity” gets 25."], "members": [{"member": "Hf(NMe₂)₄ [tetrakis(dimethylamido)hafnium]", "note": "Hf(NMe₂)₄ → C₈H₂₃HfN₄* + H*, by C–H scission. Its product has a HfC₈H₂₃N₄ with no bond to the face or the layer. Whether that would stay wasn't calculated. Somewhere on its path inhibitors have moved across the face, with no barrier calculated for that.", "r²SCAN+rVV10": 0.26, "rev-vdW-DF2": 0.32, "optB88-vdW": -0.05}, {"member": "HfCl₄ [hafnium tetrachloride]", "note": "HfCl₄ → HfCl₃* + Cl*. Somewhere on its path inhibitors have moved across the face, with no barrier calculated for that. Somewhere on its path other bonds changed too, or an inhibitor was pushed up.", "r²SCAN+rVV10": -2.12, "rev-vdW-DF2": -1.96, "optB88-vdW": -2.17}, {"member": "MoO₂Cl₂ [dichlorodioxomolybdenum]", "note": "MoO₂Cl₂ → MoO₂Cl* + Cl*. Somewhere on its path inhibitors have moved across the face, with no barrier calculated for that. Somewhere on its path other bonds changed too, or an inhibitor was pushed up.", "r²SCAN+rVV10": -2.42, "rev-vdW-DF2": -2.15, "optB88-vdW": -2.3}, {"member": "Ru(tmm)(CO)₃ [tricarbonyl(trimethylenemethane)ruthenium]", "note": "[C₄H₇O]* + Ru(tmm)(CO)₃ → [C₄H₇O]Ru(tmm)(CO)₂* + CO, where the inhibitor's group is in square brackets.", "r²SCAN+rVV10": 0.86, "rev-vdW-DF2": 1.05, "optB88-vdW": 0.73}]}]}